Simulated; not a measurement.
{"series": "the Ge 2p line of Ge that is bonded to three Ge and one Si at an interface, from that of the Ge there, by the stack", "what_changes": "the stack, and the atom's own place and strain", "about": "These values are gathered from the members' own records, and the series may have further members that aren't given here. A pair of members is compared in the methods that have both. The methods disagree on it if two put it in opposite orders, each by more than any stated margin, and it's otherwise too close to tell if one is within that margin. Signs are counted likewise. A percentage is null where the mean size is within the margin. Agreement between methods doesn't show that they're right.", "quantities": [{"quantity": "its shift, in eV", "methods_and_checks": ["XPS binding energies by ΔSCF in VASP 6.6.1, with plane waves to 420 eV and PAW potentials, in the screened hybrid HSE06, the meta-GGA r²SCAN and the GGA PBEsol, each self-consistent. A binding energy is the total energy with one core electron taken from one atom, less the ground state's, with the atoms held. The valence electrons relax about the hole. The hole is spherical and has no spin, and the other core electrons are frozen, so there are no multiplets, spin–orbit splittings, satellites or widths. The structures were relaxed beforehand in our DFT code's HSE06. The runs have the one k-point (¼, ¼, ¼). The electron leaves the cell, and the hole's periodic images are removed by this study's own solution of Komsa and Pasquarello's model, with the layers' calculated optical permittivities. That leaves a lone hole at its nearest interface, with the thick layer on each side going on for ever, and with any layer of under 8.5 Å between them as it is. No layer has free carriers. Each binding energy is calculated as a difference from the same line in a gas. A shift uses no measured value. The valence edge of Ge is its bulk's, at the layer's middle in the clean stack, in each functional's own bands, and a crystal's includes spin–orbit coupling. Its distance from this cell's last filled level is our DFT code's, with r²SCAN's for PBEsol. A measurement from the Fermi level is higher by that level's height over the edge. Against measurements, this study's HSE06 values (r²SCAN's at metals) were off on average by 0.32 eV (28.4%) in 55 shifts of atoms at interfaces or defects (with the right sign in 50 of the 51 of 0.3 eV or more), 0.33 eV (12.1%) in 16 shifts between layers (with the right sign in 16 of the 16 of 0.3 eV or more) and 0.42 eV (42% of a typical shift of 1 eV) in 38 lines counted from another element's or from a metal's Fermi level. Our marks are 25% with nine right signs in ten for each of the first two groups, and 0.5 eV for the third. By those, the first misses. Without GeO₂'s values, whose miss led us to change Ge's PAW file, the first group was 0.29 eV (26.6%) off, and the first misses. 49 more measured values have no calculated one. A measured peak's assignment to a bonding is itself often inferred, and some were measured on another shell, as Ga's and Ge's 3d. Of the shifts in the first two groups, Ge's 5 were 0.70 eV (39%) off, too small. As a test of the frozen core, HSE06's shifts between gas molecules were set against all-electron ΔSCF in PySCF: Ge 2p was, on average over 4 shifts, 0.04 eV (1%) too large. Each value is one atom's, in one small model, and atoms of one bonding differ by a few tenths of an eV in a glass. The core is frozen but for the hole."], "members": [{"member": "Ge103 in a stack of Ge on Si₀.₂₅Ge₀.₇₅(001), 0.7 Å into the Si₀.₂₅Ge₀.₇₅ from interface 1", "HSE06": 0.02, "r²SCAN": 0.02, "PBEsol": 0.02}, {"member": "Ge92 in a stack of Ge on Si₀.₂₅Ge₀.₇₅(001), 0.7 Å into the Ge from interface 1", "HSE06": 0.0, "r²SCAN": -0.01, "PBEsol": 0.0}], "agreement": {"margin": 0.1, "all methods": {"on_each_member's_sign": {"agree": 0, "disagree": 0, "too_close_to_tell": 2}, "on_each_pair's_order": {"agree": 0, "disagree": 0, "too_close_to_tell": 1}}, "r²SCAN against HSE06": {"on_each_member's_sign": {"agree": 0, "disagree": 0, "too_close_to_tell": 2}, "on_each_pair's_order": {"agree": 0, "disagree": 0, "too_close_to_tell": 1}, "mean_difference": -0.005, "mean_absolute_difference_as_percent_of_the_mean_size": null, "mean_absolute_difference_in_changes_between_members_as_percent_of_their_mean_size": null}, "PBEsol against HSE06": {"on_each_member's_sign": {"agree": 0, "disagree": 0, "too_close_to_tell": 2}, "on_each_pair's_order": {"agree": 0, "disagree": 0, "too_close_to_tell": 1}, "mean_difference": 0.0, "mean_absolute_difference_as_percent_of_the_mean_size": null, "mean_absolute_difference_in_changes_between_members_as_percent_of_their_mean_size": null}}}]}